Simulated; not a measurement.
{"film": "amorphous Ga–Zn oxide (Ga:Zn = 1:5)", "defect": "two H in an oxygen vacancy", "series": "Pairs of H in oxygen vacancies in amorphous Ga–Zn oxide (Ga:Zn = 1:5), from site to site", "method": "Plane-wave PAW DFT in our DFT code, at the one k-point (¼, ¼, ¼) and at the film's own fixed lattice. r²SCAN found the structures, with the middle of a smooth cutoff at 330 eV in the searches and then at 540 eV. HSE06, DD-PBE0 and HISS are single points at those structures, at 510 eV. DD-PBE0 has 1/ε∞ = 0.288 of exact exchange, by the film's calculated ε∞, and HISS is a double range-separated hybrid. An even number of electrons was relaxed without spin, and then tested for a lower magnetic state in r²SCAN, but in the hybrids only at saddles with a narrow gap. \"HSE06, relaxed\" is no single point, but has each structure converged again in HSE06. At each charge DFT relaxed starting structures about the site, and for a full shell that stayed there a learned potential proposed more. The lowest form at the site was taken, which needn't be the lowest in the cell. Where hops were searched, it then settled, step by step, into any lower minimum that it reaches with its electrons kept, either over less than 0.2 eV or, if that minimum is no hop away, by a way no higher than its lowest hop. Values are for the settled form unless they say otherwise. At charge 0 only forms with both H on metals were searched, and others may lie lower. At +2, which was searched less widely, the pair is H₂, or one H on metal with a hydroxyl near it. A hop moves an O or H by over 1.5 Å to another site, or changes what an H is bonded to. It keeps any trapped electrons at every minimum and saddle on its way, and in r²SCAN has a barrier back of at least 0.15 eV. Its barrier is r²SCAN's highest saddle over the start, with no zero-point energy or correction for images. Where it has several, those within 0.1 eV of that one were tested too, and some lower ones, as where its prefactor is large. Its rate adds the waiting time over any of them that lengthens the wait by a quarter or more in some method. An untested one may still be the slowest. A rate is along that one way, and counts no time in any minimum but the start. A hop's end may fall further. A single hop may be undone, so these aren't the activation energies of diffusion. Climbing-image nudged elastic bands (NEBs) ran towards the likeliest neighbouring minima. A saddle was sought at each hump, and any that converged was relaxed down both sides, until saddles, or NEBs with no hump, joined the two ends, or a few rounds had run. The lowest hops found are given, with each sort of end in turn. Rates are from harmonic transition-state theory with quantum modes and no thermal expansion, times Skodje and Truhlar's tunnelling factor for a parabolic barrier. A prefactor is one saddle's rate divided by exp(−barrier/kT), so it includes the zero-point energy, which the barrier leaves out. Every method's rate has r²SCAN's prefactor, in which any other mode within 15 cm⁻¹ of zero counts as 15. The modes are the whole cell's, at the lower cutoff. Structures and charges are r²SCAN's. In, Ga and Zn count as bonded to O within 2.65, 2.35 and 2.5 Å, and to H within 2.45, 2.2 and 2.25. A bond to O is broken or made if it passes that by 0.15 Å on both sides. Coordinates are in Å from the O, the vacant site, the H or the middle of two H.", "film's_making": "The film is modelled by 7 cubic, periodic and stoichiometric cells of 150 atoms, with no surface and no hydrogen of their own. A learned potential cooled each from a melt, at 30 K/ps from 1,900 to 700 K, at no pressure. Most compositions were cooled more slowly, but those like this one then tend to crystallise. 1 more of this film's cells was dropped for beginning to crystallise. r²SCAN relaxed the cells to zero pressure, though a cube keeps a shear stress of about 1 GPa, and aged them: it put a vacancy (neutral, and +2) or a proton at each O, or a hydride beside each metal atom, relaxed, undid that and relaxed again, and kept any form that was over 0.04 eV lower with no O–O or metal–metal bond. A wider search can still find lower ones. A sputtered or ALD film isn't made so, and its structure may differ.", "known_errors": "At 34 sites r²SCAN's search was repeated with twice the effort and another seed. Of their 50 lowest barriers, 37 stayed within 0.05 eV. The rest moved by a median of 24%, and three several-fold, mostly as the defect began in another form. At the full cutoff and with opposite finite differences, 12 hops' r²SCAN prefactors moved by 0.08 of a decade (root mean square; 20%), but the harmonic approximation itself wasn't tested. Converged again in cells eight times as large, in r²SCAN at the lower cutoff, 61 barriers moved by 0.10 eV (root mean square; 12% of their mean), and most where the defect rearranges the film widely. Nine more had saddles whose filled level lay over r²SCAN's conduction edge or within 0.3 eV of it, and at least four of those ionised. Even with their electrons kept at the defect, the nine fell by 25% on average (17% in HSE06 at those structures), and two by over 75%. At the same structures, 31 r²SCAN barriers differed in VASP by 0.05 eV (root mean square; 6%). Against the RPA at the same structures, 36 barriers of defects with H were on average 12% lower in r²SCAN, and 7 to 8% in HSE06 and DD-PBE0, while HISS's scattered by 12%. For 24 of bare vacancies, the root mean square difference was 5% in HSE06 and DD-PBE0, 10% in r²SCAN and 14% in HISS.", "lab_check": "We found no measured barrier or rate that is known to be this defect's, so these values are unchecked. Models of films' anneals and transistors' drift that were built on like calculations have missed their tests against measurements.", "cell": {"atoms": "Ga12 Zn60 O78", "side_Å": 12.41, "film's_density_g/cm³": 5.27}, "site": "cell 3, site 84 (Ga2Zn), an O that was chosen at random, apart from its cell's others", "charges": [{"charge": "0", "start": {"vacant_O_site_in_the_perfect_film": {"its_metals_(and_how_many_O_each_has)": "Ga at 1.82 Å (4 O), Ga at 1.84 Å (4 O), Zn at 1.98 Å (4 O)", "Bader_charge_e": -1.34, "electron's_potential_energy_over_the_mean_at_O_eV": -0.28}, "hydrogen_is": "two H on metals", "hydrogen": [{"nearest_O_Å": 2.709, "its_metals": "Ga at 1.62 Å (3 O), Zn at 1.81 Å (3 O)", "other_H_Å": 3.021, "Bader_charge_e": -0.45}, {"nearest_O_Å": 2.702, "its_metals": "Zn at 1.66 Å (3 O), Zn at 1.68 Å (3 O)", "other_H_Å": 3.021, "Bader_charge_e": -0.41}]}, "search": "91 relaxations at neighbouring places, 30 NEBs and 34 saddles", "hops": [{"hop": "H moves among the metals", "saddles_on_the_way": 4, "H_moves_Å": [2.52, 2.81], "film's_change": {"furthest_move": "O by 1.47 Å", "move_over_0.5_Å": "3 O and 1 Zn", "bonds_broken": "3 Zn–O", "bonds_made": "2 Zn–O"}, "saddle": {"its_unstable_mode_moves_most": "H", "hydrogen": [{"nearest_O_Å": 2.41, "its_metals": "Zn at 1.70 Å (2 O), Ga at 1.74 Å (3 O)", "other_H_Å": 2.439, "Bader_charge_e": -0.45}, {"nearest_O_Å": 2.631, "its_metals": "Zn at 1.68 Å (2 O), Ga at 1.96 Å (3 O)", "other_H_Å": 2.439, "Bader_charge_e": -0.48}], "atoms_within_3.5_Å_of_the_moving_H_xyz": "H 0.00 0.00 0.00; Zn 1.30 0.49 0.95; Ga 1.23 -1.08 -1.08; H 2.38 -0.52 0.11; O -0.34 -1.80 -1.88; O -2.38 -1.19 0.24; O 1.51 0.30 -2.33; Zn 1.19 2.22 -1.31; Ga -1.68 -1.29 1.92; Ga -2.10 -1.37 -1.55; O -1.51 0.41 2.54; O 1.80 2.35 0.54; O 1.40 -0.08 2.79; Zn -0.43 0.61 -3.07; O -2.27 0.28 -2.39; O -0.34 -2.42 2.41", "imaginary_wavenumber_cm⁻¹": 139}, "end": {"hydrogen_is": "two H on metals", "hydrogen": [{"nearest_O_Å": 2.594, "its_metals": "Zn at 1.62 Å (2 O), Zn at 1.79 Å (3 O)", "other_H_Å": 2.642, "Bader_charge_e": -0.43}, {"nearest_O_Å": 2.664, "its_metals": "Ga at 1.60 Å (3 O), Zn at 1.88 Å (2 O)", "other_H_Å": 2.642, "Bader_charge_e": -0.43}]}, "end_over_the_start_eV": {"r²SCAN": 0.67, "HSE06": 0.61, "DD-PBE0": 0.63, "HISS": 0.62, "HSE06, relaxed": 0.61}, "barrier_eV": {"r²SCAN": 1.12, "HSE06": 1.04, "DD-PBE0": 1.06, "HISS": 1.11, "HSE06, relaxed": 1.04}, "barrier's_range_across_methods": {"eV": 0.09, "percent_of_their_mean": 8}, "zero-point_change_eV": -0.04, "rates": {"100 °C": {"prefactor_THz": 9.9, "log10_of_the_rate_per_second": {"r²SCAN": -2.1, "HSE06": -1.0, "DD-PBE0": -1.3, "HISS": -2.0, "HSE06, relaxed": -1.0}, "range_in_decades": 1.2, "H's_rate_over_D's": 1.4}, "250 °C": {"prefactor_THz": 7.9, "log10_of_the_rate_per_second": {"r²SCAN": 2.1, "HSE06": 2.9, "DD-PBE0": 2.7, "HISS": 2.2, "HSE06, relaxed": 2.9}, "range_in_decades": 0.8, "H's_rate_over_D's": 1.3}, "400 °C": {"prefactor_THz": 7.1, "log10_of_the_rate_per_second": {"r²SCAN": 4.5, "HSE06": 5.1, "DD-PBE0": 4.9, "HISS": 4.5, "HSE06, relaxed": 5.1}, "range_in_decades": 0.6, "H's_rate_over_D's": 1.2}}}, {"hop": "from two H on metals to H₂", "saddles_on_the_way": 4, "H_moves_Å": [3.61, 1.89], "film's_change": {"furthest_move": "O by 1.48 Å", "move_over_0.5_Å": "10 O, 5 Zn and 1 Ga", "bonds_broken": "2 Ga–O and 6 Zn–O", "bonds_made": "1 Ga–O and 9 Zn–O"}, "saddle": {"its_unstable_mode_moves_most": "H", "hydrogen": [{"nearest_O_Å": 2.528, "its_metals": "Ga at 1.84 Å (3 O), Ga at 1.86 Å (3 O)", "other_H_Å": 1.346, "Bader_charge_e": -0.31}, {"nearest_O_Å": 2.608, "its_metals": "Zn at 1.64 Å (4 O)", "other_H_Å": 1.346, "Bader_charge_e": -0.34}], "atoms_within_3.5_Å_of_the_moving_H_xyz": "H 0.00 0.00 0.00; H -0.27 1.29 -0.29; Ga -1.04 -0.98 1.16; Ga 0.71 -1.25 -1.18; O 1.30 0.20 -2.16; Zn 0.82 2.07 -1.25; Zn 2.19 0.56 1.27; O -1.69 0.48 2.06; O -2.54 -1.26 0.08; O -0.77 -1.64 -2.22; O 1.94 2.30 0.66; O 1.17 0.06 2.95; Ga -2.50 -1.18 -1.75; O -0.42 -2.30 2.32; Zn -0.64 0.54 -3.25; O 2.03 -2.55 -1.06", "imaginary_wavenumber_cm⁻¹": 1089}, "end": {"hydrogen_is": "H₂", "hydrogen": [{"nearest_O_Å": 2.476, "other_H_Å": 0.75, "Bader_charge_e": 0.02}, {"nearest_O_Å": 2.495, "other_H_Å": 0.75, "Bader_charge_e": -0.03}], "trapped_electrons": {"in_a_bond_whose_level_is_mixed_with_r²SCAN's_highest_valence_state,_or_lies_under_it": "Ga with 3 O (and gains 0.68 e), Ga with 3 O (and gains 0.57 e)", "closest_of_those_metals": "Ga–Ga at 2.56 Å, against 3.29 in the perfect film"}}, "end_over_the_start_eV": {"r²SCAN": -0.01, "HSE06": -0.12, "DD-PBE0": -0.07, "HISS": 0.1, "HSE06, relaxed": -0.12}, "barrier_eV": {"r²SCAN": 1.98, "HSE06": 1.98, "DD-PBE0": 2.05, "HISS": 2.26, "HSE06, relaxed": 1.99}, "barrier's_range_across_methods": {"eV": 0.28, "percent_of_their_mean": 14}, "zero-point_change_eV": -0.13, "rates": {"100 °C": {"prefactor_THz": 5800.0, "log10_of_the_rate_per_second": {"r²SCAN": -10.9, "HSE06": -11.0, "DD-PBE0": -12.0, "HISS": -14.8, "HSE06, relaxed": -11.1}, "range_in_decades": 3.8, "H's_rate_over_D's": 3.8}, "250 °C": {"prefactor_THz": 1800.0, "log10_of_the_rate_per_second": {"r²SCAN": -3.8, "HSE06": -3.8, "DD-PBE0": -4.5, "HISS": -6.5, "HSE06, relaxed": -3.9}, "range_in_decades": 2.7, "H's_rate_over_D's": 2.3}, "400 °C": {"prefactor_THz": 1100.0, "log10_of_the_rate_per_second": {"r²SCAN": 0.2, "HSE06": 0.2, "DD-PBE0": -0.3, "HISS": -1.9, "HSE06, relaxed": 0.2}, "range_in_decades": 2.1, "H's_rate_over_D's": 1.9}}, "notes": ["Its prefactor is unusually large, as the modes are much softer at the saddle. The harmonic rate may be too high, or another of its saddles may limit it."]}]}], "note_on_the_runs": "A run of rough relaxations has up to four, with the time of all and the steps of the longest.", "run_times": ["rough r²SCAN relaxations of a search, in our DFT code, 24 runs (151 atoms): 357 to 1,829 s each on 4 vCPUs (AMD EPYC, Intel Xeon).", "rough r²SCAN bands, with their saddles and descents, in our DFT code, 28 runs (151 atoms): 145 to 4,195 s each on 4 vCPUs (AMD EPYC, Intel Xeon).", "rough r²SCAN bands, with their saddles and descents, in our DFT code, 2 runs (151 atoms): 650 to 738 s each on 8 vCPUs (Intel Xeon).", "r²SCAN saddle search and single point, in our DFT code, 2 runs (151 atoms): 273 to 620 s each on 8 vCPUs (Intel Xeon).", "single points in HSE06, DD-PBE0, HISS, with the search for lower states, in our DFT code, 4 runs (151 atoms): 39 to 68 s each on one H100.", "HSE06 saddle search and single point, in our DFT code, 2 runs (151 atoms): 29 to 35 s each on one H100.", "r²SCAN relaxation and single point, in our DFT code, 2 runs (151 atoms): 181 to 385 s each on 8 vCPUs (AMD EPYC, Intel Xeon).", "HSE06 relaxation and single point, in our DFT code, 2 runs (151 atoms): 24 to 35 s each on one H100.", "the whole cell's rough r²SCAN force constants, by finite differences, in our DFT code, 3 runs (151 atoms): 144 to 163 s each on one H100."]}